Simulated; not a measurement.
{"property": "structure and energy of a dislocation's core", "host": "BN", "host_structure": "zinc-blende", "dislocation": "Lomer edge dislocation", "burgers_vector": "1/2⟨110⟩, 2.55 Å long", "line": "⟨110⟩", "glide_plane": "{001}", "form": "N core: 5/7 ring; B core: another bonding, which relaxed from the start '5/7 ring' (rings as seen along the line)", "series": "The Lomer edge dislocation by host and by form, and the dislocations of c-BN.", "cell": "A periodic cell of 280 atoms, 5.1 Å long along the line, has two straight dislocations of opposite sign. Each lies 11 Å from the nearest other, and the cell was strained to cancel its mean stress, except along the line. The two cores are chemically unlike, and can carry opposite charges, which shifts each one's electrostatic potential.", "method": "Plane-wave PAW DFT, at 0 K, with no vibrations or spin–orbit coupling. Every run has a cutoff of 330 eV (the middle of its fade, and below the program's default for many elements) and Gaussian smearing of 0.01 eV. r²SCAN relaxed the structures, at its own lattice. The values in HSE06 and a dielectric-dependent r²SCAN hybrid (22.4% exact exchange, which is 1/ε∞ in r²SCAN) are single points on those. Each supercell's energy follows the DFT code's search for lower electronic states, magnetic ones included. Forces are under 0.005 eV/Å on a 1×1×2 k-mesh that is shifted by a quarter step. The final energies and bands are on Γ-centred meshes, of 1×1×6 in r²SCAN, and 1×1×4 in HSE06 and the dielectric-dependent r²SCAN hybrid.", "search": "Classical potentials, fitted to other crystals of this sort or to this one, relaxed 2848 starts from elasticity, some after heating. DFT relaxed 3 of their low or well-known forms. The learned potential PET-MAD then relaxed 320 random leaps from the lowest, and DFT relaxed 1 of its other forms. Any that then split widely, glided or reacted with its partner is left out, though it may be lower. Only neutral, stoichiometric cells of this period were tried.", "definition": "Energies are for each Å of one dislocation, as the mean of the two. The excess is over the same atoms in the perfect crystal, and depends on this cell. The core's energy is that less the array's anisotropic elastic energy, such that a lone dipole of width d along x has 2 E_core + 2 K ln(d/b). So it depends on the choice of b as the core's radius. The excess volume is the cell's over the crystal's for the same atoms, at the crystal's length along the line. Forms are compared by the core's energy, with r²SCAN's elastic energies in every method.", "known_errors": "This kind of calculation missed its check against measurements. Only 4 of 11 HSE06 level depths were within a factor of 1.5 (median error 61%), and those of partials in CdTe, ZnSe and GaN, which charge each other in these cells, were 680–850% too deep. r²SCAN matched 9 of 11 imaged forms, no better than guessing, missing AlN's edge and GaN's mixed core. Two spacings in CdTe were 1% and 11% too wide. Energies and bond lengths are unchecked. For the lowest forms of 12 partials and Lomer dislocations, a cell with 1.8 times the atoms changed the core's energy by 0.005 eV/Å (2%) on average, and the array's HSE06 gap by 0.05 eV (5%). Split and metallic cores can change several times as much. In 19 random cases, twice as many leaps from another seed found a lower form twice, by up to 0.015 eV/Å (4%), and once missed the first search's, by 0.07 eV/Å (12%). In 58 tests of r²SCAN, PBEsol and RPBE on small cells, these settings gave forces within 0.5% of those at 600 eV with the default cores.", "doubts": ["Some of these results are doubtful; see the notes after them."], "excess_energy_eV_per_ang": {"r²SCAN": 3.606, "HSE06": 3.664, "dielectric-dependent r²SCAN hybrid": 3.748}, "in_r²SCAN": {"core_energy_eV_per_ang": 1.23, "elastic_energy_eV_per_ang": 2.376, "prefactor_K_eV_per_ang": 1.559, "excess_volume_ang3_per_ang": 2.8, "crystal": {"lattice_ang": {"a": 3.61}, "stiffness_GPa": {"C11": 824, "C12": 175, "C44": 468}}}, "forms": {"energy_over_r²SCAN's_lowest_form_eV_per_ang": {"N core: 5/7 ring; B core: another bonding, which relaxed from the start '5/7 ring' (rings as seen along the line)": {"r²SCAN": 0.0, "HSE06": 0.0, "dielectric-dependent r²SCAN hybrid": 0.0}}, "caution": "Some of these results are doubtful; see the notes after them.", "starts_that_gave_no_form_of_their_own": {"6/8 ring": "It split or reacted with its partner, so that no circuit within five bonds of a core has its Burgers vector."}, "notes_on_the_results": {"caution": ["The forms' two cores ended from 13 to 16 Å apart along x. The elastic term makes up for that only roughly: one 60° core of Si differed by 0.06 eV/Å (18%) between 17 and 21 Å."]}}, "Kohn_Sham_levels": {"about": "In eV above the perfect crystal's valence edge, as the potential at the atoms farthest from the cores places it, and at the mesh's k-points. Each lowest_empty_level includes any fall that r²SCAN finds on a mesh with 3×3 points across the line, which catches valleys away from Γ. They include the shifts from the array's strain. Where has_gap is false, bands overlap or are partly filled. bands has up to four filled and four empty ones that reach into the gap (in a magnetic cell each is one spin's), each as its lowest and highest level, its filling, and at its end nearest mid-gap its shares within 2.3 bonds of the N core and the B core (where an even spread gives 0.11).", "r²SCAN": {"crystal's_gap": 5.0, "highest_filled_level": 1.71, "lowest_empty_level": 3.64, "has_gap": true}, "HSE06": {"crystal's_gap": 5.79, "highest_filled_level": 1.74, "lowest_empty_level": 4.77, "has_gap": true, "bands": [[-0.15, 0.43, 1.0, 0.0, 0.67], [-0.15, 0.51, 1.0, 0.0, 0.33], [1.12, 1.54, 1.0, 0.0, 0.84], [1.54, 1.74, 1.0, 0.0, 0.8], [4.77, 5.34, 0.0, 0.85, 0.0], [5.22, 5.71, 0.0, 0.47, 0.01], [5.49, 6.92, 0.0, 0.65, 0.0], [5.51, 6.92, 0.0, 0.3, 0.03]]}, "dielectric-dependent r²SCAN hybrid": {"crystal's_gap": 6.68, "highest_filled_level": 1.76, "lowest_empty_level": 5.55, "has_gap": true}}, "structure_in_r²SCAN": {"about": "z is along the line, and y normal to {001}. The atoms nearest to a core are given as element, x, y and z in Å from its middle, and Löwdin charge in e (less the cell's mean). Atoms count as bonded within 1.2 times the crystal's bond, and like ones that share no unlike neighbour within 1.22 times their covalent radii's sum and 1.4 bonds (1.5 if both lack a neighbour). A core is named after the element of most of its oddly bonded atoms.", "cell_ang": [[12.79, -12.83, -1.28], [12.78, 12.83, 1.28], [0.0, 0.0, 5.11]], "N core": {"period_ang": 2.55, "in_5.11_ang_of_line": {"rings_of_3_4_5_or_7_atoms": {"5": 4, "7": 4}, "atoms_without_their_four_usual_neighbours": {"N bonded to 3 B and 1 N": 4}}, "shortest_and_longest_bonds_ang": {"B–N": [1.45, 1.79], "N–N": [1.56, 1.56]}, "least_and_greatest_bond_angle_deg": [96, 127], "least_and_greatest_Voronoi_volume_percent_over_the_crystal's": [-14.0, 24.0], "atoms": ["N -0.78 1.27 0.00 -0.19", "N -0.78 1.27 2.55 -0.19", "N 0.78 1.27 0.00 -0.19", "N 0.78 1.27 2.55 -0.19", "B -1.70 0.04 0.00 0.38", "B -1.70 0.04 2.55 0.38", "B 1.70 0.04 0.00 0.38", "B 1.70 0.04 2.55 0.38", "N -1.52 -0.84 3.83 -0.39", "N -1.52 -0.84 1.28 -0.39", "N 1.52 -0.84 3.83 -0.39", "N 1.52 -0.84 1.28 -0.39", "B 0.00 -1.79 3.83 0.40", "B 0.00 -1.79 1.28 0.40", "B -1.08 2.14 3.83 0.38", "B -1.08 2.14 1.28 0.38", "B 1.09 2.14 1.28 0.38", "B 1.09 2.14 3.83 0.38", "N 0.00 -2.68 2.55 -0.38", "N 0.00 -2.68 0.00 -0.38"]}, "B core": {"period_ang": 2.55, "in_5.11_ang_of_line": {"rings_of_3_4_5_or_7_atoms": {"5": 4}, "atoms_without_their_four_usual_neighbours": {"B bonded to 1 B and 3 N": 4, "B bonded to 3 N": 4, "N bonded to 2 B": 2}}, "shortest_and_longest_bonds_ang": {"B–N": [1.46, 1.72], "B–B": [1.72, 1.72]}, "least_and_greatest_bond_angle_deg": [101, 132], "least_and_greatest_Voronoi_volume_percent_over_the_crystal's": [-12.7, 36.6], "atoms": ["N 0.00 0.85 1.28 -0.42", "N 0.00 0.85 3.83 -0.42", "B 1.68 -0.04 1.28 0.41", "B 1.68 -0.04 3.83 0.41", "B -1.69 -0.04 3.83 0.41", "B -1.69 -0.04 1.28 0.41", "B 0.00 1.74 0.00 0.38", "B 0.00 1.74 2.55 0.38", "N 1.87 -0.90 2.55 -0.36", "N 1.87 -0.90 0.00 -0.36", "N -1.88 -0.90 0.00 -0.36", "N -1.88 -0.90 2.55 -0.36", "B 0.86 -2.03 2.55 0.15", "B 0.86 -2.03 0.00 0.15", "B -0.86 -2.03 2.55 0.15", "B -0.86 -2.03 0.00 0.15"]}}, "notes_on_the_results": {"doubts": ["So whatever happens over about 5 Å from a core may owe more to the cell than to a lone dislocation."]}, "run_times": ["r²SCAN relaxations of a clean dipole's atoms and cell, in the DFT code, 6 runs (280 atoms): 192 to 2,168 s each on 8 vCPUs (AMD EPYC).", "r²SCAN band edges of a clean dipole, in the DFT code, 2 runs (280 atoms): 12 to 29 s each on 16 vCPUs (AMD EPYC).", "r²SCAN band edges of a clean dipole, in the DFT code (280 atoms): 13 s on one H100.", "r²SCAN single point of a clean dipole, with a search for lower electronic states, in the DFT code (280 atoms): 113 s on 8 vCPUs (AMD EPYC).", "HSE06 single point of a clean dipole, with a search for lower electronic states, in the DFT code (280 atoms): 17 s on one H200.", "dielectric-dependent r²SCAN hybrid single point of a clean dipole, with a search for lower electronic states, in the DFT code (280 atoms): 29 s on one H200.", "a search for other forms of the cores, with the learned potential PET-MAD, 2 runs (280 atoms): 812 to 1,049 s each on 16 vCPUs (AMD EPYC).", "r²SCAN single point of the perfect supercell, with a search for lower electronic states, in the DFT code (280 atoms): 90 s on 8 vCPUs (AMD EPYC).", "HSE06 single point of the perfect supercell, with a search for lower electronic states, in the DFT code (280 atoms): 16 s on one H200.", "dielectric-dependent r²SCAN hybrid single point of the perfect supercell, with a search for lower electronic states, in the DFT code (280 atoms): 25 s on one H100."]}